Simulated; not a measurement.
{"formula": "Sc2Ru3Ir", "space_group": "P6_3/mmc", "property": "plasma frequency and Fermi velocity", "method": {"name": "r²SCAN", "program": "The DFT code and BoltzTraP2 26.3.1", "known_error": "In our tests on 28 metals, its plasma frequencies missed the measured ones by 13% in the median and were mostly too high, most of all in the magnets Fe and FeSn, at 1.7 and 2.6 times the measured."}, "notes": ["BoltzTraP2 interpolated the bands from 560 irreducible k-points. The sums over the Fermi surface are at 300 K, without spin–orbit coupling. The plasma frequency is Drude's, unscreened. All electrons are taken to have one mean free path λ, which isn't calculated. Correlations that make electrons heavier are left out."], "structure": {"cell": {"a": 5.077, "c": 8.711}, "sites": [["Sc", "4f", "1/3", "2/3", 0.0709], ["Ru", "6h", 0.828, 0.656, 0.25], ["Ir", "2a", 0, 0, 0]], "relaxed_in": "r²SCAN", "starting_structure": "a guess, made by putting other elements into a known structure and scaling its cell"}, "values": {"plasma_frequency_eV": 3.86, "rms_fermi_velocity_1e5_m_per_s": 3.4, "resistivity_times_mean_free_path_1e-16_ohm_m2": 12.1, "lowest_plasma_frequency_eV": 3.52, "highest_plasma_frequency_eV": 4.45, "resistivity_times_mean_free_path_along_best_axis_1e-16_ohm_m2": 8.21, "resistivity_times_mean_free_path_along_worst_axis_1e-16_ohm_m2": 15.9}, "ground_state": {"method": "r²SCAN", "program": "dft", "energy_above_hull_meV_per_atom": 51, "magnetic_order": "none"}, "notes_on_the_results": {"notes": ["The plasma frequency is 3.52 eV in the ab plane and 4.45 along c, with a root mean square of 3.86. On their own k-mesh, these sums have 0.80 states per eV and atom at the Fermi level.", "The resistivity times λ is 15.9 × 10⁻¹⁶ Ω m² in the ab plane and 8.21 along c, with a harmonic mean of 12.1."]}, "run_times": {"this_property": ["r²SCAN single point with band energies (12 atoms, 320 k-points, bands at 48 k-points): 14 s on 4 vCPUs (AMD EPYC).", "r²SCAN single point with band energies, 6 runs (12 atoms, 320 k-points): from 8 s (bands at 105 k-points) to 28 s (bands at 320 k-points) on 16 vCPUs (Intel Xeon), summing to 1.8 min.", "BoltzTraP2, band interpolation and Boltzmann transport, 4 runs (12 atoms, 14 bands): from 3 s (48 irreducible k-points) to 7 s (560 irreducible k-points) on 4 vCPUs (AMD EPYC), summing to 17 s.", "Together these used 30 vCPU-minutes."]}}